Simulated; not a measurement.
{"property": "segregation of a dopant, solute or vacancy to a planar fault", "host": "BP", "host_structure": "zinc-blende", "fault": "coherent twin boundary on (1 1 1)", "guest": "Cd on a site of B, at a charge of −1", "series": ["Guests on sites of B at the coherent twin boundary on (1 1 1) in zinc-blende BP"], "definition": "A segregation energy is that of the cell with the guest at a site, less that with it at the reference, 8.8 Å from the fault's middle. A negative one means that the fault binds the guest. The twin is a rotated one, which keeps the crystal's polarity. The cell has a uniform background of opposite charge, and no free carriers. The record is for this charge alone, which needn't be the stable one. The fault is polar: in r²SCAN an electron's potential energy steps by −0.045 eV across it, as the height rises towards the cation face. So a negative guest lies 0.045 eV higher anywhere below the fault, until free carriers screen the step. Its energies are shifted to count from the crystal on the other side, with the repeated cell's own field taken out. Every method takes r²SCAN's step, so they agree more than they otherwise would. ", "method": "r²SCAN in VASP 6.6.1, with plane waves and PAW, in a fixed periodic cell of 336 sites, in which the faults lie 18 Å apart and the guest 11.1 Å from its images. The learned potential PET-MAD, which knows no charge, relaxed 24 starts, with the guest or its neighbours pushed off each site. r²SCAN relaxed every atom, from each ideal site, shaken and without symmetry. It took the PAW files P, B and Cd, and our own optimiser moved the atoms. Any Bader charges are critic2's, on VASP's grid, and any moments are within the PAW spheres. The plane waves had a cutoff of 400 eV, with Gaussian smearing of 0.01 eV, and energies are taken to zero width. The k-mesh was 2×2×1, shifted off Γ. Each final structure was run with and without spin, unless it had closed shells and a gap of over 0.4 eV, and the lower state kept. HSE06 and PBEsol repeated the main sites as single points on r²SCAN's structures, at 400 and 400 eV. The structures were scaled by 0.998 for PBEsol, which brings the pure host to that functional's own volume. HSE06 began from r²SCAN's spin, at the one k-point (¼, ¼, ¼) and with a coarser grid for the orbitals, and its energies add r²SCAN's change from those to its own mesh and grid. There is no spin–orbit coupling, and no vibration or temperature. Neighbours are listed out to 2.39 Å, or to 1.22 times the nearest one's distance if that is more. The clean fault's and the perfect crystal's values are from smaller cells, with their own meshes and cutoffs. VASP's warning BRMIX is harmless where it comes from starting a charged cell with neutral atoms' densities.", "known_errors": "No segregation energy has been checked against a measurement. Wider or longer cells moved ten guests' energies by 0.003 eV (3%) on average, and at most by 0.019. A search with about three times the starts, and harder shakes, changed one of 32 cases drawn at random by over 0.01 eV: an interstitial H, by 0.08. None of those guests had a lone pair. Any checks and tests that are quoted were made in another program, our DFT code, on like cells. On 33 cases in semiconductors, the two programs' segregation energies differed on average by 0.005 eV (2%) in r²SCAN and 0.004 (2%) in HSE06, and at most by 0.04 of 1.5 eV.", "segregation_energy_on_the_site_nearest_the_fault's_middle_eV": {"r2SCAN": -0.201, "HSE06": -0.186, "PBEsol": -0.191}, "agreement": "The methods agree on the sign. They span 0.015, or 8% of their mean size.", "sites": [{"height_ang": -0.99, "segregation_energy_eV": {"r2SCAN": -0.201, "HSE06": -0.186, "PBEsol": -0.191}, "r2SCAN": {"without_the_guest": {"stacking": "hexagonal", "neighbours_ang": "3 P at 1.963, 1 P at 1.986"}, "neighbours_ang": "4 P at 2.305", "move_off_the_site_ang": 0.03, "bader_charge_e": 0.4, "gap_on_a_mesh_that_misses_the_band_edges_eV": 0.88}}, {"height_ang": 1.65, "segregation_energy_eV": {"r2SCAN": -0.187, "HSE06": -0.176, "PBEsol": -0.174}, "r2SCAN": {"without_the_guest": {"stacking": "cubic", "neighbours_ang": "4 P at 1.963"}, "neighbours_ang": "1 P at 2.303, 3 P at 2.318", "move_off_the_site_ang": 0.01, "bader_charge_e": 0.4, "gap_on_a_mesh_that_misses_the_band_edges_eV": 0.87}}, {"height_ang": -3.61, "segregation_energy_eV": {"r2SCAN": 0.126}, "r2SCAN": {"without_the_guest": {"stacking": "cubic", "neighbours_ang": "4 P at 1.962"}, "neighbours_ang": "4 P at 2.298", "move_off_the_site_ang": 0.04, "bader_charge_e": 0.4, "gap_on_a_mesh_that_misses_the_band_edges_eV": 0.86}}, {"height_ang": 4.26, "segregation_energy_eV": {"r2SCAN": 0.022}, "r2SCAN": {"without_the_guest": {"stacking": "cubic", "neighbours_ang": "4 P at 1.962"}, "neighbours_ang": "4 P at 2.302", "move_off_the_site_ang": 0.02, "bader_charge_e": 0.4, "gap_on_a_mesh_that_misses_the_band_edges_eV": 0.86}}, {"height_ang": 6.88, "segregation_energy_eV": {"r2SCAN": 0.002}, "r2SCAN": {"without_the_guest": {"stacking": "cubic", "neighbours_ang": "4 P at 1.962"}, "neighbours_ang": "4 P at 2.303", "move_off_the_site_ang": 0.01, "bader_charge_e": 0.4, "gap_on_a_mesh_that_misses_the_band_edges_eV": 0.85}}, {"height_ang": -8.84, "role": "the reference", "stands_at_eV": 0.045, "r2SCAN": {"without_the_guest": {"stacking": "cubic", "neighbours_ang": "4 P at 1.962"}, "neighbours_ang": "4 P at 2.304", "move_off_the_site_ang": 0.01, "gap_on_a_mesh_that_misses_the_band_edges_eV": 0.84}}], "clean_fault_r2SCAN": {"energy_mJ_per_m2": 18.8, "expansion_along_the_normal_ang": 0.023, "volume_for_each_site_ang3": 11.65}, "perfect_crystal_r2SCAN": {"space_group": "F-43m (216)", "unstrained_cell_to_which_the_indices_refer": {"a_ang": 4.532, "b_ang": 4.532, "c_ang": 4.532, "alpha": 90.0, "beta": 90.0, "gamma": 90.0}, "bulk_modulus_at_fixed_shape_and_sites_GPa": 170, "unstrained_gap_on_its_own_denser_mesh_eV": 1.44}, "structures_r2SCAN": {"about": "The atoms are those nearest the guest, in Å from it, with z along the fault's normal.", "cell_ang": [[9.614, -5.551, 0.0], [0.0, 11.101, 0.0], [0.0, 0.0, 36.678]], "at_a_height_of_-0.99_ang": ["Cd 0.000 0.000 0.000", "P 1.872 1.081 -0.800", "P 0.000 -2.161 -0.800", "P -1.872 1.081 -0.800", "P 0.000 0.001 2.308", "B 1.658 2.836 -0.041", "B 3.285 0.018 -0.041", "B -1.627 -2.853 -0.041", "B 1.627 -2.853 -0.041", "B -3.285 0.018 -0.041", "B -1.657 2.836 -0.041", "B 0.000 -1.887 2.697", "B 1.635 0.945 2.697", "B -1.635 0.945 2.697", "B 1.651 0.953 -2.714", "B -1.650 0.953 -2.714", "B 0.000 -1.907 -2.714"], "at_the_reference": ["Cd 0.000 0.000 0.000", "P 1.875 1.083 -0.785", "P 0.000 -2.165 -0.785", "P -1.875 1.083 -0.785", "P 0.000 0.000 2.305", "B 1.652 2.836 -0.021", "B 3.282 0.013 -0.021", "B -1.630 -2.848 -0.021", "B 1.630 -2.848 -0.020", "B -3.282 0.013 -0.021", "B -1.652 2.836 -0.021", "B -1.635 -0.943 2.691", "B 1.635 -0.944 2.691", "B 0.000 1.889 2.691", "B 1.653 0.954 -2.698", "B 0.000 -1.908 -2.698", "B -1.652 0.954 -2.698"]}, "run_times": ["r²SCAN relaxation of the perfect crystal, in VASP (2 atoms): 55 s on 16 vCPUs (Intel Xeon).", "r²SCAN relaxation of a fault, with single points of it and of the perfect crystal, in VASP, 2 runs (28 to 52 atoms): 239 to 686 s each on 32 vCPUs (AMD EPYC, Intel Xeon).", "a search of a guest's sites and forms on the learned potential PET-MAD (336 atoms): 292 s on 16 vCPUs (AMD EPYC).", "r²SCAN runs of the wide cell without a guest, in VASP, 2 runs (336 atoms): 783 to 25,003 s each on 32 vCPUs (AMD EPYC).", "r²SCAN relaxation and single point of a guest at one site, in VASP, 6 runs (336 atoms): 4,698 to 8,777 s each on 32 vCPUs (AMD EPYC).", "HSE06 single points on r²SCAN's structures, in VASP, 3 runs (336 atoms): 2,800 to 3,557 s each on 32 vCPUs (AMD EPYC).", "PBEsol search for the perfect crystal's volume, in VASP (2 atoms): 14 s on 16 vCPUs (AMD EPYC).", "PBEsol single points on r²SCAN's structures, in VASP, 3 runs (336 atoms): 510 to 577 s each on 32 vCPUs (AMD EPYC)."]}